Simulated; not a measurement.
{"formula": "LiRaP", "space_group": "Pnma", "property": "Bader charges", "method": {"name": "r²SCAN+rVV10, with Bader's analysis of the density", "program": "our DFT code", "known_error": "In our tests on over 100 crystals, our DFT code's and VASP's mean charges of an element differed by 0.01 e in the median, and by about 0.3 e at most, in perchlorates, where our DFT code's match a calculation with all the electrons."}, "notes": ["A Bader charge is not an oxidation state: in a salt it's usually smaller, and in an alloy it also counts how the atoms share the space.", "Our own script averages the atoms' charges, and gives any maximum of the density on a bond between two like atoms of a non-metal or metalloid to those atoms.", "The values leave out spin–orbit coupling.", "The remaining notes are on the crystal's structure and ground state.", "Nearly all the compounds of Ra from which the hull is built are copies of like elements' compounds, so a missing competing phase is likelier than usual.", "The gap in r²SCAN+rVV10 is typically 20 to 30% too narrow, by our tests."], "structure": {"cell": {"a": 7.799, "b": 4.455, "c": 9.464}, "sites": [["Li", "4c", 0.1099, 0.25, 0.0249], ["Ra", "4c", 0.01, 0.25, 0.6903], ["P", "4c", 0.2887, 0.25, 0.4213]], "relaxed_in": "r²SCAN+rVV10", "starting_structure": "a guess, made by putting other elements into another crystal's structure, with its cell estimated from like compounds, by learned potentials and a fit to DFT's volumes"}, "values": {"mean_charges_e": {"Li": 0.86, "Ra": 1.3, "P": -2.16}, "mean_basin_volumes_Å3": {"Li": 4.0, "Ra": 33.6, "P": 44.6}}, "ground_state": {"method": "r²SCAN+rVV10", "program": "our DFT code", "energy_above_hull_meV_per_atom": 0, "magnetic_order": "none"}, "run_times": {"this_property": ["Our DFT code, r²SCAN+rVV10 single point with Bader charges (12 atoms, 120 k-points): 54 s on 4 vCPUs (Intel Xeon)."]}}